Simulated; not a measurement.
{"formula": "Ba3Si2P4", "space_group": "C2/c", "property": "phonon spectrum", "method": {"name": "harmonic phonons by finite displacements in r²SCAN+rVV10", "program": "The DFT code for the forces and phonopy 4.13 for the interpolation, with our own scripts for the force constants and sums", "known_error": "In our tests of r²SCAN on insulators without moments, the highest optical frequency at Γ, without any longitudinal shift, was typically 1.3% from the measured one (91 crystals) and the entropy at 298 K 1.2% (62), with nine in ten within about 6 and 4%, but one soft polar mode was 30% too low."}, "notes": ["The force constants are from frozen waves at 6 distinct wavevectors, on a superlattice that is at least 15 Å across.", "The LO–TO splitting is from Born charges and ε∞ found by perturbation theory with r²SCAN.", "The optical frequencies at Γ are without the shift of the longitudinal modes.", "The sums over the modes are given whether or not the crystal survives to each temperature, and leave out anharmonicity and thermal expansion.", "An instability between the calculated wavevectors could be missed, as could a weak one to a uniform strain.", "The Debye temperature is that of a Debye spectrum with the same mean frequency, and can lie far from the usual one, which rests on the sound waves.", "The dispersion's lines are in the reciprocal axes of the conventional cell, and run from Γ up to the wave that doubles the primitive cell. A point with * is interpolated, which is least sure for the lowest branches, and can make a real mode imaginary. At ζ = 0 the longitudinal modes have their shift for that direction.", "Wavevectors q are in the reciprocal axes of the conventional cell. After ≡ comes the shortest equivalent one."], "caution": "The crystal's structure or ground state is in some doubt; see the notes after the results.", "structure": {"cell": {"a": 9.399, "b": 16.993, "c": 7.53, "beta": 122.49}, "sites": [["Ba", "4e", 0, 0.0559, 0.25], ["Ba", "4e", 0, 0.5641, 0.25], ["Ba", "4e", 0, 0.8068, 0.25], ["Si", "8f", 0.1507, 0.3173, 0.3456], ["P", "8f", 0.2392, 0.4239, 0.256], ["P", "8f", 0.2452, 0.1982, 0.2998]], "relaxed_in": "r²SCAN+rVV10", "starting_structure": "a guess, made by putting other elements into another crystal's structure, and relaxing or resizing it with learned potentials"}, "values": {"has_imaginary_modes": false, "highest_frequency_cm-1": 475, "optical_frequencies_at_gamma_cm-1": [37, 44, 55, 57, 70, 77, 77, 79, 79, 82, 90, 92, 99, 99, 103, 104, 117, 134, 138, 157, 160, 163, 180, 190, 192, 201, 204, 206, 210, 213, 217, 223, 226, 234, 245, 248, 254, 307, 320, 322, 340, 350, 350, 411, 413, 418, 423, 436, 442, 470, 472], "highest_longitudinal_frequency_at_gamma_cm-1": 475, "frequencies_at_zone_boundary_cm-1": {"q = (1, 0, 0) ≡ (0, 1, 0)": [31, 33, 50, 55, 56, 60, 69, 72, 74, 74, 77, 77, 85, 86, 86, 91, 102, 107, 109, 109, 137, 138, 158, 161, 162, 178, 190, 202, 204, 206, 207, 207, 215, 217, 219, 227, 236, 248, 253, 253, 302, 321, 322, 341, 350, 351, 413, 414, 418, 436, 451, 454, 471, 474], "q = (1/2, 1/2, 1/2)": [35, 47, 47, 57, 60, 64, 66, 69, 71, 76, 81, 82, 86, 92, 92, 96, 97, 106, 109, 112, 130, 134, 158, 161, 164, 181, 192, 195, 201, 204, 207, 208, 212, 216, 217, 222, 237, 244, 253, 258, 302, 321, 327, 341, 346, 351, 413, 417, 423, 437, 442, 451, 470, 472], "q = (0, 0, 1/2)": [38, 38, 44, 44, 50, 50, 64, 64, 69, 69, 79, 79, 86, 86, 95, 95, 104, 104, 110, 110, 135, 135, 157, 157, 171, 171, 200, 200, 203, 203, 208, 208, 210, 210, 217, 217, 239, 239, 259, 259, 314, 314, 334, 334, 348, 348, 416, 416, 430, 430, 441, 441, 472, 472], "q = (1/2, 1/2, 0)": [39, 42, 50, 51, 64, 67, 69, 72, 75, 76, 76, 78, 87, 87, 92, 96, 98, 102, 110, 114, 124, 124, 153, 158, 169, 176, 198, 198, 201, 202, 204, 205, 213, 216, 218, 223, 242, 243, 266, 268, 310, 310, 338, 338, 349, 350, 416, 416, 424, 426, 441, 441, 471, 472], "q = (1, 0, 1/2) ≡ (0, 1, 1/2)": [42, 42, 55, 55, 61, 61, 65, 65, 73, 73, 76, 76, 81, 81, 93, 93, 99, 99, 117, 117, 133, 133, 158, 158, 174, 174, 196, 196, 201, 201, 206, 206, 209, 209, 224, 224, 239, 239, 256, 256, 314, 314, 334, 334, 347, 347, 421, 421, 425, 425, 448, 448, 471, 471]}, "dispersion_cm-1": {"(ζ, 0, 0)": {"ζ = 0": [0, 0, 0, 39, 44, 55, 57, 72, 77, 77, 79, 80, 82, 90, 92, 99, 102, 103, 104, 117, 138, 143, 157, 160, 171, 180, 190, 192, 201, 206, 209, 211, 213, 217, 223, 226, 234, 245, 248, 278, 307, 320, 338, 340, 350, 350, 411, 413, 418, 423, 436, 442, 470, 472], "ζ = 1/2*": [40, 42, 50, 51, 62, 64, 71, 73, 75, 75, 77, 80, 83, 91, 92, 94, 97, 103, 112, 113, 124, 125, 153, 158, 171, 174, 198, 199, 201, 202, 204, 205, 214, 216, 219, 223, 242, 242, 263, 271, 310, 310, 336, 342, 349, 350, 414, 414, 421, 433, 440, 440, 471, 472], "ζ = 1": [31, 33, 50, 55, 56, 60, 69, 72, 74, 74, 77, 77, 85, 86, 86, 91, 102, 107, 109, 109, 137, 138, 158, 161, 162, 178, 190, 202, 204, 206, 207, 207, 215, 217, 219, 227, 236, 248, 253, 253, 302, 321, 322, 341, 350, 351, 413, 414, 418, 436, 451, 454, 471, 474]}, "(0, ζ, 0)": {"ζ = 0": [0, 0, 0, 37, 44, 55, 57, 70, 77, 78, 79, 79, 82, 92, 94, 99, 99, 103, 104, 134, 134, 138, 157, 161, 163, 180, 190, 192, 204, 206, 207, 210, 213, 217, 226, 228, 234, 245, 248, 254, 307, 320, 322, 340, 350, 350, 413, 418, 421, 436, 442, 455, 470, 475], "ζ = 1/2*": [20, 30, 37, 45, 48, 59, 66, 66, 72, 76, 76, 78, 83, 89, 92, 94, 101, 105, 107, 124, 135, 138, 158, 162, 162, 179, 190, 196, 204, 205, 208, 208, 215, 216, 222, 228, 235, 246, 251, 253, 305, 321, 322, 340, 350, 350, 414, 417, 417, 436, 447, 455, 471, 475], "ζ = 1": [31, 33, 50, 55, 56, 60, 69, 72, 74, 74, 77, 77, 85, 86, 86, 91, 102, 107, 109, 109, 137, 138, 158, 161, 162, 178, 190, 202, 204, 206, 207, 207, 215, 217, 219, 227, 236, 248, 253, 253, 302, 321, 322, 341, 350, 351, 413, 414, 418, 436, 451, 454, 471, 474]}, "(0, 0, ζ)": {"ζ = 0": [0, 0, 0, 44, 46, 55, 57, 71, 77, 77, 79, 79, 82, 90, 92, 99, 103, 104, 114, 117, 136, 138, 157, 160, 165, 180, 190, 192, 201, 206, 207, 213, 217, 221, 223, 226, 234, 245, 248, 263, 307, 320, 329, 340, 350, 350, 411, 418, 423, 434, 436, 442, 470, 472], "ζ = 1/4*": [26, 27, 41, 46, 53, 54, 63, 69, 71, 75, 78, 83, 85, 90, 92, 95, 96, 101, 111, 121, 133, 135, 156, 158, 166, 175, 193, 198, 203, 205, 207, 207, 213, 217, 220, 220, 237, 244, 249, 265, 308, 318, 331, 339, 349, 350, 413, 418, 425, 433, 439, 441, 470, 472], "ζ = 1/2": [38, 38, 44, 44, 50, 50, 64, 64, 69, 69, 79, 79, 86, 86, 95, 95, 104, 104, 110, 110, 135, 135, 157, 157, 171, 171, 200, 200, 203, 203, 208, 208, 210, 210, 217, 217, 239, 239, 259, 259, 314, 314, 334, 334, 348, 348, 416, 416, 430, 430, 441, 441, 472, 472]}}, "density_of_states": {"bin_width_cm-1": 25, "percent_of_modes": [0, 6, 11, 14, 6, 4, 6, 5, 15, 4, 3, 0, 4, 6, 1, 0, 5, 5, 4]}, "mean_frequency_cm-1": 204, "mean_frequency_by_element_cm-1": {"Ba": 82, "Si": 322, "P": 237}, "debye_temperature_of_the_mean_frequency_K": 392, "widest_gap_cm-1": 59, "branch_groups": [{"branches": 26, "range_cm-1": [0, 181], "kinetic_energy_percent": {"Ba": 67, "P": 22, "Si": 11}}, {"branches": 14, "range_cm-1": [190, 278], "kinetic_energy_percent": {"P": 83, "Si": 13}}, {"branches": 6, "range_cm-1": [302, 351], "kinetic_energy_percent": {"P": 70, "Si": 29}}, {"branches": 6, "range_cm-1": [410, 455], "kinetic_energy_percent": {"Si": 64, "P": 36}}, {"branches": 2, "range_cm-1": [469, 475], "kinetic_energy_percent": {"Si": 87, "P": 13}}], "zero_point_energy_meV_per_atom": 38.0, "vibrational_free_energy_meV_per_atom": {"50 K": 37, "100 K": 33, "200 K": 14, "298 K": -15, "600 K": -145, "1000 K": -376}, "vibrational_entropy_J_per_K_mol_atoms": {"50 K": 4.5, "100 K": 11.9, "200 K": 23.9, "298 K": 32.5, "600 K": 48.9, "1000 K": 61.5}, "isochoric_heat_capacity_J_per_K_mol_atoms": {"50 K": 7.5, "100 K": 14.0, "200 K": 20.2, "298 K": 22.5, "600 K": 24.3, "1000 K": 24.7}, "isochoric_specific_heat_at_298_K_J_per_g_K": 0.342, "mean_on_site_force_constant_N_per_m": {"Ba": 66, "Si": 200, "P": 119}, "rms_displacement_along_one_axis_at_298_K_Å": {"Ba": 0.114, "Si": 0.091, "P": 0.1}, "rms_displacement_along_one_axis_at_0_K_Å": {"Ba": 0.042, "Si": 0.05, "P": 0.054}, "rms_displacement_by_axis_at_298_K_Å": {"Ba": {"a": 0.109, "b": 0.106, "c": 0.123}, "Si": {"a": 0.086, "b": 0.091, "c": 0.095}, "P": {"a": 0.104, "b": 0.094, "c": 0.097}}}, "ground_state": {"method": "r²SCAN+rVV10", "program": "dft", "energy_above_hull_meV_per_atom": 5, "magnetic_order": "none"}, "notes_on_the_results": {"notes": ["The zone's boundary is listed only where a wave doubles the cell. The softest mode there has 95% of its kinetic energy on Ba. Ba moves furthest.", "The remaining notes are on the crystal's structure and ground state.", "At its size, the gap in r²SCAN+rVV10 is typically 20 to 40% too narrow, by our tests, and can be under half the real one."]}, "run_times": {"this_property": ["r²SCAN+rVV10 single point, 128 runs: from 14 s (18 atoms, 128 k-points) to 60 s (36 atoms, 64 k-points) on 16 vCPUs, summing to 83 min.", "r²SCAN DFPT permittivity and Born charges with their ground state (18 atoms, 48 k-points, further k-points of its own for the field's response): 57 s on 16 vCPUs (AMD EPYC).", "phonopy, phonon spectrum and thermal properties from given force constants (18 atoms): 6 s on 4 vCPUs (AMD EPYC).", "phonopy, phonon density of states from given force constants (18 atoms): 4 s on 4 vCPUs (AMD EPYC).", "phonopy, phonon dispersion from given force constants (18 atoms): 2 s on 4 vCPUs (AMD EPYC).", "Together these used 23 vCPU-hours."]}}